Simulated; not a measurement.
{"title": "Ordered monolayers of R–COOH (R = phenyl) on bare rutile TiO₂(110)", "method": "Plane-wave PAW DFT in VASP 6.6.1, at 0 K with no vibrations. rev-vdW-DF2 relaxed the structures, and r²SCAN+rVV10, optB88-vdW and BEEF-vdW are single points on those. The three vdW-DFs use VASP's recommended PAW datasets at 500 eV, and r²SCAN+rVV10 harder ones at 600 eV. The single points have real-space projectors, a dipole correction and on a metal a finer mesh of k-points than the relaxations. Smearing is Gaussian, of 0.15 eV on a metal and otherwise 0.03, and energies are extrapolated to none. At each density, rigid molecules with extended chains were packed from random starts, the learned potential PET-MAD-S with D3 relaxed and varied the best of those, and DFT relaxed the lowest few. The free molecule is the lowest of up to four conformers, with its chain extended. A second search on the potential began from the lowest arrangements of the heads and their protons that it had found with ethyl tails.", "known_errors": "This kind of calculation missed our marks against measured monolayers, each of which was compared at its measured density, or else at the one with the lowest energy per molecule. For 33 layers the change of work function was off by 0.5 to 0.6 eV (69 to 87%, by the functional), mostly too negative, which is about as poor as guessing one value. Only 8 of those were measured from a clean face, and there rev-vdW-DF2 was off by 0.4 eV (56%). The tilts of 22 were off by 23° (109%), mostly too large. The thicknesses of 13 were off by 18%, and the densities of 18 by 19%, both mostly too small. The energies are unchecked. A second, harder search of 55 random layers found a packing over 0.1 eV lower for 3 of them, by up to 0.3 eV (16%). It moved their changes of work function, which depend strongly on the packing, by about 0.14 eV (12%) on average, and by up to 1.6 eV. Finer k-points moved 16 layers' energies by at most 0.02 eV (0.3% on average). The layer is a perfect crystal with at most three molecules in its cell, on a flat face. So small a cell can space the heads unevenly, which overstates a layer's crowding. A real layer has disordered chains, domains and pinholes, and may rebuild the face, as thiolates do on Cu, Ag and Au by binding adatoms. The search started from the stated form of the head, with acidic protons free to move, so another form may be lower. No barrier to forming the layer, or to its falling apart, was calculated. The energies leave out the entropy that a gas loses on binding, and any solvent, so they don't by themselves say which density forms. ", "face": {"name": "bare rutile TiO₂(110)", "made": "The slab was cut from the bulk crystal, with 3 trilayers, of which the lowest is held. Its back has split water, which stands in for the crystal below. It keeps the lattice constants of r²SCAN+rVV10, and was relaxed again in each layer's own cell.", "caveat": "Binding on this face swings with the number of layers. On the bare slab, split water is bound about 0.1 eV (8%) more strongly than the mean for six and seven layers, and NH₃ within 2% of it. The slab's highest filled level lies in its lower half, about 0.3 eV inside the upper half's gap."}, "molecule": {"formula": "C₇H₆O₂", "smiles": "OC(=O)c1ccccc1", "R": "phenyl"}, "equation": "R–COOH → RCOO* + H*", "notation": "* marks what is on the face, and a negative energy is downhill from the clean face and the gas. The H* is on one of the face's anions. A tilt is from the face's normal, and the thickness runs from the clean face's highest atom to each molecule's highest, both other than H, and is averaged over the cell's molecules. The change of work function is that of the vacuum level over the face, against that under the slab. It leaves out band bending.", "layers": [{"molecules_per_nm²": 5.23, "area_per_molecule_Å²": 19.1, "molecules_in_the_cell": 2, "k_points": "3×3", "energy_of_the_equation_per_molecule_eV": {"rev-vdW-DF2": -1.64, "r²SCAN+rVV10": -1.81, "optB88-vdW": -1.88, "BEEF-vdW": -1.16}, "energy_per_area_in_rev-vdW-DF2_eV_per_nm²": -8.6, "change_of_work_function_eV": {"rev-vdW-DF2": -2.45, "r²SCAN+rVV10": -2.5, "optB88-vdW": -2.46, "BEEF-vdW": -2.39}, "tilt_of_each_tail_degrees": [1, 1], "thickness_Å": 6.4, "each_molecule's_bonds_to_the_face_Å": ["none", "O–Ti 2.06, O–Ti 2.07"], "packings_relaxed_with_the_potential": 467, "DFT's_other_packings_above_it_eV_per_molecule": [0.0, 0.04], "notes_on_the_results": {"doubts": ["Not every molecule has a bond to the face, going by distances.", "Protons moved as it relaxed. In each cell the molecules have given 1 to the face, where by the equation they give 2. The values are of the relaxed structure."]}}, {"molecules_per_nm²": 3.49, "area_per_molecule_Å²": 28.7, "molecules_in_the_cell": 2, "k_points": "2×3", "energy_of_the_equation_per_molecule_eV": {"rev-vdW-DF2": -1.83, "r²SCAN+rVV10": -2.05, "optB88-vdW": -2.07, "BEEF-vdW": -1.35}, "energy_per_area_in_rev-vdW-DF2_eV_per_nm²": -6.4, "change_of_work_function_eV": {"rev-vdW-DF2": -1.69, "r²SCAN+rVV10": -1.7, "optB88-vdW": -1.7, "BEEF-vdW": -1.6}, "tilt_of_each_tail_degrees": [15, 39], "thickness_Å": 5.4, "each_molecule's_bonds_to_the_face_Å": ["O–Ti 2.07, O–Ti 2.09", "O–Ti 1.96"], "packings_relaxed_with_the_potential": 429, "DFT's_other_packings_above_it_eV_per_molecule": [0.04, 0.17]}, {"molecules_per_nm²": 2.61, "area_per_molecule_Å²": 38.3, "molecules_in_the_cell": 1, "k_points": "3×3", "energy_of_the_equation_per_molecule_eV": {"rev-vdW-DF2": -1.93, "r²SCAN+rVV10": -2.2, "optB88-vdW": -2.14, "BEEF-vdW": -1.45}, "energy_per_area_in_rev-vdW-DF2_eV_per_nm²": -5.0, "change_of_work_function_eV": {"rev-vdW-DF2": -1.82, "r²SCAN+rVV10": -1.86, "optB88-vdW": -1.83, "BEEF-vdW": -1.73}, "tilt_of_each_tail_degrees": [23], "thickness_Å": 5.2, "each_molecule's_bonds_to_the_face_Å": ["O–Ti 2.06, O–Ti 2.09"], "packings_relaxed_with_the_potential": 175, "DFT's_other_packings_above_it_eV_per_molecule": [0.01, 0.02]}], "between_the_densities": {"molecules_per_nm²_with_the_lowest_energy_per_molecule": {"rev-vdW-DF2": 2.61, "r²SCAN+rVV10": 2.61, "optB88-vdW": 2.61, "BEEF-vdW": 2.61}, "one_density_is_within_0.05_eV_of_the_lowest_in_every_method": true, "energy_of_each_added_molecule_eV": {"from 2.61 to 3.49 per nm²": {"rev-vdW-DF2": -1.6, "r²SCAN+rVV10": -1.6, "optB88-vdW": -1.8, "BEEF-vdW": -1.0}, "from 3.49 to 5.23 per nm²": {"rev-vdW-DF2": -1.2, "r²SCAN+rVV10": -1.3, "optB88-vdW": -1.5, "BEEF-vdW": -0.8}}, "note": "An added molecule's energy is a small difference between two layers, which magnifies their errors several times."}, "structure_of_one_layer": {"molecules_per_nm²": 3.49, "cell_Å": [[-8.591, 1.743, 0.0], [1.449, -6.973, 0.0], [0.0, 0.0, 36.0]], "atoms_Å": ["O -8.49 1.58 1.39 held", "H -6.45 -4.73 1.00 held", "O -4.30 0.87 2.00 held", "H -3.32 -5.46 1.43 held", "Ti -4.76 -3.49 3.27 held", "Ti -1.66 -5.23 3.27 held", "O -1.94 0.15 3.27 held", "O -2.82 -3.64 3.27 held", "O -4.30 0.87 4.54 held", "O -8.56 1.74 5.30", "Ti -4.29 0.85 6.58", "Ti -3.56 -2.64 6.58", "O -2.39 -4.22 6.55", "O -0.89 -6.26 6.54", "O -8.58 1.74 7.85", "O -4.30 0.86 8.53", "Ti -8.59 1.76 9.76", "Ti -1.66 -5.26 9.72", "O -1.96 0.16 9.75", "O -2.79 -3.64 9.88", "O -4.26 0.90 11.12", "O -4.66 -3.65 1.39 held", "H -4.07 -2.98 1.00 held", "O -0.47 -4.36 2.00 held", "H -0.94 -3.72 1.43 held", "Ti -2.38 -1.74 3.27 held", "Ti 0.72 -3.49 3.27 held", "O -6.70 -3.33 3.27 held", "O -0.44 -1.90 3.27 held", "O -0.47 -4.36 4.54 held", "O -4.74 -3.50 5.32", "Ti -0.45 -4.36 6.59", "Ti -1.18 -0.88 6.51", "O -0.00 -2.47 6.55", "O -7.11 -2.78 6.55", "O -4.74 -3.49 7.89", "O -0.46 -4.34 8.53", "Ti -4.75 -3.51 9.89", "Ti -7.81 -1.68 9.88", "O -6.69 -3.35 9.89", "O -0.41 -1.91 9.79", "O -0.44 -4.41 11.15", "O -2.28 -1.90 1.39 held", "H -1.69 -1.24 1.00 held", "O -6.68 -0.87 2.00 held", "H -7.15 -0.23 1.43 held", "Ti 0.00 0.00 3.27 held", "Ti -5.49 0.00 3.27 held", "O -4.32 -1.59 3.27 held", "O -5.20 -5.38 3.27 held", "O -6.68 -0.87 4.54 held", "O -2.36 -1.76 5.31", "Ti -6.66 -0.88 6.60", "Ti -5.93 -4.36 6.56", "O -6.22 1.01 6.56", "O -4.72 -1.03 6.54", "O -2.36 -1.76 7.86", "O -6.63 -0.90 8.55", "Ti -2.37 -1.76 9.79", "Ti -5.50 -0.04 9.97", "O -4.28 -1.59 9.91", "O -5.21 -5.39 9.89", "O -6.68 -0.87 11.09", "O -0.32 -0.11 11.81", "C -1.09 -0.97 12.41", "O -2.02 -1.62 11.83", "C -0.84 -1.22 13.85", "C -1.14 -2.48 14.39", "C -0.87 -2.73 15.73", "C -0.33 -1.73 16.54", "C -0.04 -0.47 16.00", "C -0.27 -0.22 14.65", "H -1.56 -3.25 13.74", "H -1.07 -3.72 16.15", "H -0.13 -1.93 17.60", "H 0.38 0.32 16.63", "H -0.02 0.75 14.21", "O -6.18 3.48 11.85", "C -5.71 3.12 13.00", "O -4.95 2.13 13.17", "C -6.10 3.96 14.16", "C -5.77 3.55 15.46", "C -6.12 4.35 16.55", "C -6.80 5.55 16.34", "C -7.13 5.97 15.05", "C -6.78 5.17 13.96", "H -5.24 2.61 15.60", "H -5.86 4.03 17.56", "H -7.07 6.18 17.20", "H -7.65 6.91 14.88", "H -7.04 5.48 12.94", "H 0.01 -5.04 11.75", "H -4.57 1.43 12.00"]}, "run_times": ["rev-vdW-DF2 relaxation of a molecule in VASP, with the learned potential PET-MAD-S choosing the steps (15 atoms): 346 s on 32 vCPUs (AMD EPYC).", "single points of a molecule in VASP, in rev-vdW-DF2, optB88-vdW, BEEF-vdW (15 atoms): 244 s on 32 vCPUs (AMD EPYC).", "single points of a molecule in VASP, in r²SCAN+rVV10 (15 atoms): 182 s on 32 vCPUs (AMD EPYC).", "search over packings with the learned potential PET-MAD-S and D3, 12 runs (64 to 93 atoms): 439 to 1,411 s each on 32 vCPUs (AMD EPYC, Intel Xeon).", "rev-vdW-DF2 relaxation in VASP, with the learned potential PET-MAD-S choosing the steps, 12 runs (57 to 93 atoms): 416 to 1,236 s each on 32 vCPUs (AMD EPYC, Intel Xeon).", "rev-vdW-DF2 relaxation in VASP, with the learned potential PET-MAD-S choosing the steps, 4 runs (42 atoms): 478 to 1,037 s each on 16 vCPUs (AMD EPYC, Intel Xeon).", "single points in VASP, in rev-vdW-DF2, optB88-vdW, BEEF-vdW, 4 runs (57 to 93 atoms): 438 to 512 s each on 32 vCPUs (AMD EPYC, Intel Xeon).", "single points in VASP, in r²SCAN+rVV10, 5 runs (42 to 93 atoms): 685 to 1,223 s each on 32 vCPUs (AMD EPYC).", "single points in VASP, in rev-vdW-DF2, with spin, 3 runs (57 to 93 atoms): 342 to 562 s each on 32 vCPUs (AMD EPYC, Intel Xeon).", "single points in VASP, in rev-vdW-DF2, optB88-vdW, BEEF-vdW (42 atoms): 570 s on 16 vCPUs (AMD EPYC).", "search over packings with the learned potential PET-MAD-S and D3, 6 runs (53 to 57 atoms): 231 to 422 s each on 16 vCPUs (AMD EPYC, Intel Xeon)."]}